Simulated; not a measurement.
{"series": "Paramagnetic pairs with Mg on a site of Ga in wurtzite GaN, at the charge -1", "what_changes": "its partner (a small v is a vacancy)", "about": "These values are gathered from the members' own records, and the series may have further members that aren't given here. A pair of members is compared in the methods that have both. The methods disagree on it if two put it in opposite orders, each by more than any stated margin, and it's otherwise too close to tell if one is within that margin. Signs are counted likewise. A percentage is null where the mean size is within the margin. Agreement between methods doesn't show that they're right.", "quantities": [{"quantity": "the principal hyperfine coupling of ⁶⁹Ga, for the shell and along the axis where it's largest in HSE06, in MHz", "methods_and_checks": ["These are calculated by DFT in VASP, in HSE06, a dielectric-dependent PBE0, r²SCAN and PBEsol, all at HSE06's static structure, with no spin–orbit coupling. Even in the hybrids, a small isotropic part can be off by tens of per cent or more for that reason, as each record's tests on radicals show. Each cell has one k-point. For the same spin density a coupling goes as 1/S. Against measured couplings, HSE06's median error in size was 7% for nuclei other than transition-metal guests' own, which passed our check, and 39% for those, which missed it: d³ and d⁵ ions were too small, and the d⁷ and d⁸ ions of Co, Ni and Cu too large."], "members": [{"member": "Be_Ga, S = 1/2", "HSE06": -104.0, "DD-PBE0": -98.4, "r²SCAN": -99.7, "PBEsol": -68.9}, {"member": "Ca_Ga, S = 1/2", "HSE06": -102.0, "DD-PBE0": -98.3, "r²SCAN": -102.0, "PBEsol": -76.2}, {"member": "Cd_Ga, S = 1/2", "HSE06": -91.1, "DD-PBE0": -85.3, "r²SCAN": -85.8, "PBEsol": -61.4}, {"member": "F_i, S = 1/2", "HSE06": -105.0, "DD-PBE0": -100.0, "r²SCAN": -106.0, "PBEsol": -88.0}, {"member": "Fe_Ga, S = 5/2", "HSE06": 11.2, "DD-PBE0": 12.3, "r²SCAN": 13.1, "PBEsol": 16.4}, {"member": "Li_Ga, S = 1", "HSE06": -52.8, "DD-PBE0": -51.0, "r²SCAN": -54.8, "PBEsol": -45.5}, {"member": "Mg_Ga, S = 1/2", "HSE06": -99.4, "DD-PBE0": -94.1, "r²SCAN": -93.3, "PBEsol": -64.4}, {"member": "Mn_Ga, S = 2", "HSE06": 28.7, "DD-PBE0": 29.9, "r²SCAN": 34.5, "PBEsol": 36.7}, {"member": "Zn_Ga, S = 1/2", "HSE06": -93.8, "DD-PBE0": -86.9, "r²SCAN": -85.6, "PBEsol": -59.7}, {"member": "v_Ga, S = 3/2", "note": "another state is close", "HSE06": -38.0, "DD-PBE0": -36.4, "r²SCAN": -39.1, "PBEsol": -34.5}], "agreement": {"margin": 1.0, "all methods": {"on_each_member's_sign": {"agree": 10, "disagree": 0}, "on_each_pair's_order": {"agree": 42, "disagree": 2, "too_close_to_tell": 1}}, "DD-PBE0 against HSE06": {"on_each_member's_sign": {"agree": 10, "disagree": 0}, "on_each_pair's_order": {"agree": 43, "disagree": 0, "too_close_to_tell": 2}, "mean_difference": 3.8, "mean_absolute_difference_as_percent_of_the_mean_size": 5.2, "mean_absolute_difference_in_changes_between_members_as_percent_of_their_mean_size": 4.7}, "r²SCAN against HSE06": {"on_each_member's_sign": {"agree": 10, "disagree": 0}, "on_each_pair's_order": {"agree": 42, "disagree": 1, "too_close_to_tell": 2}, "mean_difference": 2.75, "mean_absolute_difference_as_percent_of_the_mean_size": 4.9, "mean_absolute_difference_in_changes_between_members_as_percent_of_their_mean_size": 7.9}, "PBEsol against HSE06": {"on_each_member's_sign": {"agree": 10, "disagree": 0}, "on_each_pair's_order": {"agree": 42, "disagree": 2, "too_close_to_tell": 1}, "mean_difference": 20.1, "mean_absolute_difference_as_percent_of_the_mean_size": 27.6, "mean_absolute_difference_in_changes_between_members_as_percent_of_their_mean_size": 28.4}}}, {"quantity": "the principal hyperfine coupling of ¹⁴N, for the shell and along the axis where it's largest in HSE06, in MHz", "methods_and_checks": ["These are calculated by DFT in VASP, in HSE06, a dielectric-dependent PBE0, r²SCAN and PBEsol, all at HSE06's static structure, with no spin–orbit coupling. Even in the hybrids, a small isotropic part can be off by tens of per cent or more for that reason, as each record's tests on radicals show. Each cell has one k-point. For the same spin density a coupling goes as 1/S. Against measured couplings, HSE06's median error in size was 7% for nuclei other than transition-metal guests' own, which passed our check, and 39% for those, which missed it: d³ and d⁵ ions were too small, and the d⁷ and d⁸ ions of Co, Ni and Cu too large."], "members": [{"member": "Be_Ga, S = 1/2", "HSE06": 86.8, "DD-PBE0": 80.0, "r²SCAN": 89.0, "PBEsol": 48.1}, {"member": "Ca_Ga, S = 1/2", "HSE06": 99.7, "DD-PBE0": 95.0, "r²SCAN": 116.0, "PBEsol": 65.2}, {"member": "Cd_Ga, S = 1/2", "HSE06": 81.2, "DD-PBE0": 75.1, "r²SCAN": 87.6, "PBEsol": 47.3}, {"member": "F_i, S = 1/2", "HSE06": 110.0, "DD-PBE0": 106.0, "r²SCAN": 134.0, "PBEsol": 90.7}, {"member": "Fe_Ga, S = 5/2", "HSE06": 6.88, "DD-PBE0": 6.83, "r²SCAN": 8.24, "PBEsol": 6.32}, {"member": "Li_Ga, S = 1", "HSE06": 48.9, "DD-PBE0": 45.6, "r²SCAN": 54.0, "PBEsol": 28.7}, {"member": "Mg_Ga, S = 1/2", "HSE06": 85.8, "DD-PBE0": 78.4, "r²SCAN": 83.7, "PBEsol": 44.3}, {"member": "Mn_Ga, S = 2", "HSE06": -5.87, "DD-PBE0": -4.85, "r²SCAN": -3.83, "PBEsol": -2.31}, {"member": "Zn_Ga, S = 1/2", "HSE06": 79.0, "DD-PBE0": 71.3, "r²SCAN": 75.8, "PBEsol": 42.7}, {"member": "v_Ga, S = 3/2", "note": "another state is close", "HSE06": 37.0, "DD-PBE0": 35.0, "r²SCAN": 43.2, "PBEsol": 27.2}], "agreement": {"margin": 1.0, "all methods": {"on_each_member's_sign": {"agree": 10, "disagree": 0}, "on_each_pair's_order": {"agree": 42, "disagree": 1, "too_close_to_tell": 2}}, "DD-PBE0 against HSE06": {"on_each_member's_sign": {"agree": 10, "disagree": 0}, "on_each_pair's_order": {"agree": 44, "disagree": 0, "too_close_to_tell": 1}, "mean_difference": -4.1, "mean_absolute_difference_as_percent_of_the_mean_size": 6.7, "mean_absolute_difference_in_changes_between_members_as_percent_of_their_mean_size": 7.9}, "r²SCAN against HSE06": {"on_each_member's_sign": {"agree": 10, "disagree": 0}, "on_each_pair's_order": {"agree": 43, "disagree": 1, "too_close_to_tell": 1}, "mean_difference": 5.83, "mean_absolute_difference_as_percent_of_the_mean_size": 10.7, "mean_absolute_difference_in_changes_between_members_as_percent_of_their_mean_size": 20.2}, "PBEsol against HSE06": {"on_each_member's_sign": {"agree": 10, "disagree": 0}, "on_each_pair's_order": {"agree": 42, "disagree": 1, "too_close_to_tell": 2}, "mean_difference": -23.1, "mean_absolute_difference_as_percent_of_the_mean_size": 37.2, "mean_absolute_difference_in_changes_between_members_as_percent_of_their_mean_size": 42.1}}}]}